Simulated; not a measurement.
{"material": "C2/m As₂Te₃(001) on I4₁/a ZrGeO₄(103)", "family": "junctions of semiconductors and insulators", "design": {"substrate": "ZrGeO4", "film": "As2Te3", "fit": 1}, "method": "One abrupt interface between two stoichiometric slabs in vacuum, at 0 K, with the film strained to the substrate. Indices are on the axes of each space group's standard setting. Each crystal was relaxed beforehand in r²SCAN+rVV10 in VASP. The learned potential PET-MAD ranked its faces and endings, and with D3 chose the arrangement, and but for magnetic metals and some other magnets set the film's thinning and inner displacements and each slab's far face, which DFT holds as they are. r²SCAN+rVV10 in our DFT code (PAW, 480 eV, dipole correction) relaxed up to 6 Å on each side of the interface, and the same atoms of each slab alone, for up to three pairs of endings. The values are those of the pair with the highest work of separation less the cost of its two cuts, which is the potential's less what the bare slabs gain in DFT. Band edges are those of the unstrained bulk crystals in HSE06, plus any spin–orbit shift from r²SCAN in VASP, lined up by the atoms' potentials in each slab's middle, and followed to the interface along any field there.", "check_against_measurements": {"summary": "The valence offsets were compared with published measurements on 103 pairs, whatever face was measured, and the conduction offsets on 40, many of them derived from measured gaps. They were 0.91 and 0.93 eV off (root mean square). Half of the valence offsets were within 0.38 eV, but 19 missed by over 1 eV, and the worst by 3.9 eV. Sorted afterwards, those with a face that is said to be made neutral by a partly filled plane, or with a warning of a field, did no better than predicting no change, and those with a gap of over 6 eV were about 1.2 eV off. The work and the dipole are unchecked. About a fifth of the library was added after this comparison: most of its magnets, ordered alloys and semimetals, every crystal of over 24 atoms, and those with Pr, Nd or a noble gas.", "properties": {"valence offset": {"bar": "missed, with a mean error in a change of 0.92 eV, against a bar of 0.35 and 1.76 for predicting no change", "least_change_taken_as_resolved": "0.95 eV"}, "conduction offset": {"bar": "missed, with a mean error in a change of 0.70 eV, against a bar of 0.35 and 1.42 for predicting no change", "least_change_taken_as_resolved": "0.95 eV"}}}, "known_limit": "Our DFT code often warns that a k-mesh, which is shifted off Γ, lacks the crystal's symmetry. For 107 bulk crystals with that warning, the HSE06 gaps were within 0.1 eV of VASP's. Its effect on the slabs is untested.", "warnings": ["Spin–orbit coupling may close or invert As₂Te₃'s gap, which these edges don't allow for, so they may be out by a few tenths of an eV.", "Nothing tests how far the two crystals would react in time, or whether this interface could be grown. Other faces, endings or oxygen contents can give very different values."], "caution": "Some of these results are doubtful; see the notes after them.", "substrate": {"formula": "ZrGeO4", "space_group": "I4_1/a", "lattice_lengths_A": [4.869, 4.869, 10.553], "face": "(103)", "cells_in_the_ending": 1, "outer_planes_before_relaxing": "ZrO₂, ZrO₂ at 1.0 Å, GeO₂ at 1.7 Å, GeO₂ at 2.3 Å", "on_the_relaxed_bare_face": "each element's outermost atom lies at a depth of 0.0 Å for O, 0.7 Å for Zr and 1.7 Å for Ge", "hse06_gap_eV": 5.82, "r2scan_rvv10_gap_without_spin_orbit_coupling_eV": 4.63, "spin_orbit_coupling_included": true, "bare_ionisation_energy_eV": 7.7, "bare_electron_affinity_eV": 1.88}, "film": {"formula": "As2Te3", "space_group": "C2/m", "lattice_lengths_A": [14.653, 4.022, 10.022], "face": "(001)", "cells_in_the_ending": 1, "outer_planes_before_relaxing": "As, Te at 1.0 Å, Te at 1.5 Å, As at 3.0 Å", "on_the_relaxed_bare_face": "each element's outermost atom lies at a depth of 0.0 Å for As and 0.8 Å for Te", "note": "The lattice lengths are the unstrained crystal's, and the bare levels the strained film's.", "hse06_gap_eV": 0.67, "r2scan_rvv10_gap_without_spin_orbit_coupling_eV": 0.57, "spin_orbit_coupling_included": true, "bare_ionisation_energy_eV": 4.81, "bare_electron_affinity_eV": 4.14}, "fit": "3 cells of As₂Te₃(001) on 2 of ZrGeO₄(103), with [130] along [3-1-1], in 87.7 Å² and 258 atoms; the film is strained by +3.9% and −4.5% in the plane and +1.1% along its normal", "values": {"valence_offset_eV": 3.24, "conduction_offset_eV": -1.92, "work_of_separation_J_per_m2": 0.56, "shortest_distance_across_A": 1.82, "interface_dipole_eV": 0.34, "alignment": "straddling (type I), with the lower conduction edge in As₂Te₃ and the higher valence edge in As₂Te₃"}, "standard_errors": {}, "definitions": {"valence_offset_eV": "The film's valence edge less the substrate's.", "conduction_offset_eV": "The film's conduction edge less the substrate's.", "work_of_separation_J_per_m2": "The energy to part the interface into two relaxed slabs, with the film still strained.", "shortest_distance_across_A": "The shortest distance between an atom of the substrate and one of the film.", "interface_dipole_eV": "How far joining raises the film's levels against the substrate's, from where a common vacuum level puts them."}, "search": ["the learned potential PET-MAD, with D3's dispersion, relaxed 48 placings of 3 pairs of endings, and has a work of separation of 0.66 J/m² for this one", "ZrGeO₄ ends, before relaxing and in one cell of its face, in ZrO₂, ZrO₂ at 1.0 Å, GeO₂ at 1.7 Å, GeO₂ at 2.3 Å", "As₂Te₃ ends, before relaxing and in one cell of its face, in As, Te at 1.0 Å, Te at 1.5 Å, As at 3.0 Å"], "other_endings": ["in the same DFT with ZrGeO₄ ending in GeO₂, ZrO₂ at 0.8 Å, ZrO₂ at 1.7 Å, GeO₂ at 2.4 Å (the cut goes through a plane of GeO₃, and leaves it partly filled, with GeO₂), which ranks 0.14 J/m² behind: valence offset +3.44 eV, conduction offset −1.72 eV, dipole −0.99 eV and work of separation 0.30 J/m², with a bare ionisation energy of 9.23 eV for ZrGeO₄ and As–O nearest across (its joined cell's furthest atom, of Ge, moved 0.65 Å)", "in the same DFT with ZrGeO₄ ending in GeO₂, GeO₂ at 0.6 Å, ZrO₂ at 1.3 Å, ZrO₂ at 2.2 Å, which ranks 0.14 J/m² behind: valence offset +3.57 eV, conduction offset −1.59 eV, dipole −0.67 eV and work of separation 0.39 J/m², with a bare ionisation energy of 9.05 eV for ZrGeO₄ and As–O nearest across (its joined cell's furthest atom, of Te, moved 0.65 Å)"], "bonding": "shortest distance across 1.82 Å (As–O, the film's atom first); contacts within 1.17 times their covalent radii and 0.7 Å of both atoms' shortest: As–O 2.3 per nm² at 1.82–1.91 Å, As–Zr 3.4 per nm² at 3.04–3.40 Å, Te–Zr 3.4 per nm² at 3.04–3.14 Å", "structure": {"cell_A": [[2.434, 9.01, 0.0], [-9.737, 0.0, 0.0], [0.0, 0.0, 64.0]], "symbols": "Ge O O O O Ge O O Zr Zr O O Ge O O O O Ge O O Zr Zr O O Ge O O O O Ge O O Zr Zr O O Ge O O O O Ge O O Zr Zr O O Ge O O O O Ge O O Zr Zr O O Ge O O O O Ge O O Zr Zr O O Ge O O O O Ge O O Zr Zr O O Ge O O O O Ge O O Zr Zr O O Ge O O O O Ge O O Zr Zr O O Ge O O O O Ge O O Zr Zr O O Ge O O O O Ge O O Zr Zr O O Ge O O O O Ge O O Zr Zr O O Ge O O O O Ge O O Zr Zr O O Ge O O O O Ge O O Zr Zr O O As Te Te As Te Te As Te Te As As Te Te As Te Te As Te Te As As Te Te As Te Te As Te Te As As Te Te As Te Te As Te Te As As Te Te As Te Te As Te Te As As Te Te As Te Te As Te Te As As Te Te As Te Te As Te Te As As Te Te As Te Te As Te Te As As Te Te As Te Te As Te Te As", "substrate_atoms": 168, "positions_from_the_learned_potential_A": [[-4.59, 5.04, 7.57], [-3.74, 6.39, 6.94], [-3.8, 3.54, 7.35], [-1.42, 2.55, 7.54], [-2.99, 8.82, 7.49], [-5.27, 1.34, 8.18], [-6.26, 5.2, 8.01], [-5.6, 8.16, 8.46], [-2.45, 7.05, 8.41], [-2.53, 3.33, 8.99], [-3.98, 1.81, 9.28], [-3.76, 5.21, 9.33], [-4.91, 8.76, 9.89], [-1.51, 1.28, 9.82], [-3.52, 7.68, 10.14], [-6.23, 6.45, 10.42], [-5.72, 3.71, 10.47], [-4.95, 5.28, 10.67], [-1.26, 9.01, 11.15], [-3.26, 3.23, 11.28], [-4.83, 1.81, 11.36], [-2.44, 7.29, 12.03], [-4.03, 5.84, 12.07], [-1.14, 0.09, 12.27], [-2.43, 3.78, 12.75], [-1.59, 5.34, 12.81], [-1.14, 2.59, 12.96], [-3.73, 1.45, 13.25], [-5.71, 7.71, 13.41], [-2.43, 0.26, 13.46], [-3.73, 3.95, 13.95], [-3.27, 7.18, 14.14], [-4.87, 5.75, 14.18], [-4.87, 2.23, 14.89], [-1.59, 0.8, 14.93], [-1.14, 4.03, 15.12], [-2.43, 7.73, 15.6], [-4.03, 0.28, 15.66], [-6.01, 6.54, 15.81], [-3.73, 5.4, 16.1], [-3.27, 2.65, 16.26], [-2.43, 4.21, 16.32], [-3.73, 7.9, 16.8], [-0.84, 2.12, 16.99], [-2.43, 0.69, 17.03], [-4.87, 6.18, 17.74], [-1.59, 4.75, 17.78], [-6.01, 7.98, 17.97], [-4.87, 2.66, 18.45], [-4.03, 4.22, 18.51], [-3.57, 1.47, 18.67], [-1.3, 0.33, 18.96], [-3.27, 6.59, 19.11], [-2.43, 8.15, 19.17], [-1.3, 2.83, 19.65], [-5.71, 6.07, 19.84], [-2.43, 4.64, 19.88], [-2.43, 1.12, 20.59], [-6.46, 8.7, 20.63], [-3.57, 2.92, 20.82], [-4.87, 6.6, 21.3], [-4.03, 8.16, 21.39], [-3.56, 5.44, 21.55], [-1.29, 4.32, 21.79], [-0.86, 1.54, 21.96], [-4.89, 3.12, 21.98], [-6.1, 6.81, 22.59], [-3.29, 1.0, 22.72], [-2.42, 8.57, 22.71], [-2.37, 5.1, 23.43], [-3.99, 3.64, 23.46], [-3.53, 6.88, 23.71], [-2.4, 1.65, 24.08], [-1.59, 3.2, 24.15], [-1.09, 0.49, 24.32], [-6.16, 8.24, 24.8], [-5.67, 5.48, 24.91], [-4.89, 7.04, 24.8], [-3.55, 1.8, 25.42], [-3.26, 4.86, 25.78], [-4.86, 3.56, 25.43], [-4.93, 0.37, 26.15], [-3.92, 7.47, 26.29], [-0.81, 2.01, 26.59], [0.28, 5.04, 7.57], [1.13, 6.39, 6.94], [-8.67, 3.54, 7.35], [-6.29, 2.55, 7.54], [1.88, 8.82, 7.49], [-0.4, 1.34, 8.18], [-1.39, 5.2, 8.01], [-0.74, 8.16, 8.46], [-7.32, 7.05, 8.41], [-7.4, 3.33, 8.99], [-8.85, 1.81, 9.28], [1.11, 5.21, 9.33], [-0.04, 8.76, 9.89], [-6.38, 1.28, 9.82], [1.35, 7.68, 10.14], [-1.36, 6.45, 10.42], [-0.85, 3.71, 10.47], [-0.08, 5.28, 10.67], [-6.13, 9.01, 11.15], [-8.13, 3.23, 11.28], [0.03, 1.81, 11.36], [-7.31, 7.29, 12.03], [0.84, 5.84, 12.07], [-6.01, 0.09, 12.27], [-7.3, 3.78, 12.75], [-6.46, 5.34, 12.81], [-6.01, 2.59, 12.96], [-8.6, 1.45, 13.25], [-0.84, 7.71, 13.41], [-7.3, 0.26, 13.46], [-8.6, 3.95, 13.95], [1.59, 7.18, 14.14], [-0.0, 5.75, 14.18], [-0.0, 2.23, 14.89], [-6.46, 0.8, 14.93], [-6.01, 4.03, 15.12], [-7.3, 7.73, 15.6], [-8.9, 0.28, 15.66], [-1.14, 6.54, 15.81], [1.14, 5.4, 16.1], [-8.14, 2.65, 16.26], [-7.3, 4.21, 16.32], [1.14, 7.9, 16.8], [-5.71, 2.12, 16.99], [-7.3, 0.69, 17.03], [-0.0, 6.18, 17.74], [-6.46, 4.75, 17.78], [-1.14, 7.98, 17.97], [0.0, 2.66, 18.45], [0.84, 4.22, 18.51], [-8.44, 1.47, 18.67], [-6.17, 0.33, 18.96], [1.59, 6.59, 19.11], [-7.3, 8.15, 19.17], [-6.17, 2.83, 19.65], [-0.84, 6.07, 19.84], [-7.3, 4.64, 19.88], [-7.3, 1.12, 20.59], [-1.59, 8.7, 20.63], [-8.44, 2.92, 20.82], [0.01, 6.61, 21.28], [0.83, 8.18, 21.38], [1.31, 5.45, 21.56], [-6.16, 4.32, 21.81], [-5.71, 1.54, 21.98], [-0.03, 3.09, 21.93], [-1.27, 6.8, 22.52], [-8.14, 0.95, 22.68], [-7.31, 8.56, 22.71], [-7.36, 5.08, 23.53], [0.85, 3.55, 23.39], [1.31, 6.93, 23.74], [-7.31, 1.62, 24.07], [-6.39, 3.12, 24.09], [-6.02, 0.43, 24.4], [-1.33, 8.26, 24.77], [-0.84, 5.56, 24.92], [0.05, 7.11, 24.99], [-8.46, 1.79, 25.36], [-8.1, 4.74, 25.45], [0.1, 3.56, 25.42], [-0.12, 0.26, 26.19], [0.84, 7.81, 26.38], [-5.67, 2.14, 26.59], [0.92, 4.59, 57.06], [-4.47, 3.1, 56.15], [-1.18, 5.38, 55.59], [-3.87, 1.07, 54.17], [-1.91, 2.6, 53.08], [-5.9, 1.93, 52.35], [-3.93, 3.45, 51.26], [-1.78, 5.17, 49.81], [-3.36, 1.44, 49.3], [-1.43, 2.96, 48.29], [-5.78, 2.02, 46.98], [-3.84, 3.53, 45.98], [-0.57, 5.81, 45.46], [-3.28, 1.52, 44.01], [-1.27, 3.08, 42.98], [-5.26, 2.38, 42.2], [-3.26, 3.95, 41.17], [-1.1, 5.66, 39.71], [-2.69, 1.93, 39.2], [-0.76, 3.45, 38.19], [-5.1, 2.52, 36.88], [-3.17, 4.03, 35.88], [-4.77, 0.3, 35.37], [-2.6, 2.01, 33.91], [-0.71, 3.57, 32.76], [-4.67, 2.83, 32.18], [-2.71, 4.45, 30.92], [-0.51, 6.08, 29.87], [-2.2, 2.41, 29.16], [-0.27, 4.04, 28.34], [-6.39, 1.58, 57.06], [-2.03, 0.1, 56.15], [-8.48, 2.38, 55.59], [1.0, 7.07, 54.17], [-6.78, 8.61, 53.08], [-1.03, 7.93, 52.35], [-1.49, 0.45, 51.26], [-9.08, 2.16, 49.81], [1.51, 7.44, 49.3], [-6.3, 8.96, 48.29], [-0.91, 8.03, 46.98], [-1.41, 0.53, 45.98], [-7.87, 2.8, 45.46], [1.59, 7.52, 44.01], [-8.57, 0.08, 42.98], [-0.39, 8.38, 42.2], [-0.82, 0.95, 41.17], [-8.41, 2.66, 39.71], [-7.56, 7.94, 39.2], [-8.06, 0.45, 38.19], [-0.24, 8.52, 36.88], [-0.73, 1.03, 35.88], [0.1, 6.3, 35.37], [-7.47, 8.02, 33.91], [-7.93, 0.49, 32.76], [0.2, 8.86, 32.17], [-0.31, 1.41, 30.99], [-7.88, 3.02, 29.57], [-7.1, 8.25, 29.09], [-7.57, 0.78, 28.22], [-1.52, 7.59, 57.06], [-6.9, 6.11, 56.15], [-3.61, 8.39, 55.59], [-6.31, 4.07, 54.17], [-4.34, 5.61, 53.08], [-8.33, 4.93, 52.35], [-6.36, 6.46, 51.26], [-4.21, 8.17, 49.81], [-5.8, 4.44, 49.3], [-3.87, 5.96, 48.29], [-8.21, 5.02, 46.98], [-6.27, 6.53, 45.98], [-3.0, 8.81, 45.46], [-5.71, 4.52, 44.01], [-3.7, 6.08, 42.98], [-7.69, 5.38, 42.2], [-5.69, 6.96, 41.17], [-3.54, 8.67, 39.71], [-5.12, 4.94, 39.2], [-3.19, 6.46, 38.19], [-7.54, 5.52, 36.88], [-5.6, 7.03, 35.88], [-7.2, 3.3, 35.37], [-5.04, 5.02, 33.91], [-3.1, 6.59, 32.86], [-6.99, 5.85, 32.11], [-5.03, 7.33, 31.04], [-2.83, 8.85, 29.12], [-4.71, 5.15, 28.81], [-2.93, 6.06, 27.1]], "relaxed_positions_A": [[-4.59, 5.04, 7.57], [-3.74, 6.39, 6.94], [-3.8, 3.54, 7.35], [-1.42, 2.55, 7.54], [-2.99, 8.82, 7.49], [-5.27, 1.34, 8.18], [-6.26, 5.2, 8.01], [-5.6, 8.16, 8.46], [-2.45, 7.05, 8.41], [-2.53, 3.33, 8.99], [-3.98, 1.81, 9.28], [-3.76, 5.21, 9.33], [-4.91, 8.76, 9.89], [-1.51, 1.28, 9.82], [-3.52, 7.68, 10.14], [-6.23, 6.45, 10.42], [-5.72, 3.71, 10.47], [-4.95, 5.28, 10.67], [-1.26, 9.01, 11.15], [-3.26, 3.23, 11.28], [-4.83, 1.81, 11.36], [-2.44, 7.29, 12.03], [-4.03, 5.84, 12.07], [-1.14, 0.09, 12.27], [-2.43, 3.78, 12.75], [-1.59, 5.34, 12.81], [-1.14, 2.59, 12.96], [-3.73, 1.45, 13.25], [-5.71, 7.71, 13.41], [-2.43, 0.26, 13.46], [-3.73, 3.95, 13.95], [-3.27, 7.18, 14.14], [-4.87, 5.75, 14.18], [-4.87, 2.23, 14.89], [-1.59, 0.8, 14.93], [-1.14, 4.03, 15.12], [-2.43, 7.73, 15.6], [-4.03, 0.28, 15.66], [-6.01, 6.54, 15.81], [-3.73, 5.4, 16.1], [-3.27, 2.65, 16.26], [-2.43, 4.21, 16.32], [-3.73, 7.9, 16.8], [-0.84, 2.12, 16.99], [-2.43, 0.69, 17.03], [-4.87, 6.18, 17.74], [-1.59, 4.75, 17.78], [-6.01, 7.98, 17.97], [-4.87, 2.66, 18.45], [-4.03, 4.22, 18.51], [-3.57, 1.47, 18.67], [-1.3, 0.33, 18.96], [-3.27, 6.59, 19.11], [-2.43, 8.15, 19.17], [-1.3, 2.83, 19.65], [-5.71, 6.07, 19.84], [-2.43, 4.64, 19.88], [-2.43, 1.12, 20.59], [-6.46, 8.7, 20.63], [-3.57, 2.92, 20.82], [-4.87, 6.59, 21.32], [-4.02, 8.16, 21.35], [-3.56, 5.42, 21.52], [-1.29, 4.31, 21.79], [-0.85, 1.53, 21.93], [-4.88, 3.11, 22.02], [-6.12, 6.82, 22.56], [-3.28, 0.99, 22.72], [-2.42, 8.56, 22.71], [-2.39, 5.09, 23.47], [-3.96, 3.6, 23.46], [-3.56, 6.87, 23.64], [-2.42, 1.64, 24.12], [-1.55, 3.17, 24.14], [-1.1, 0.48, 24.33], [-6.17, 8.23, 24.78], [-5.67, 5.47, 24.82], [-4.89, 7.04, 24.78], [-3.56, 1.79, 25.46], [-3.21, 4.86, 25.59], [-4.9, 3.56, 25.52], [-4.94, 0.32, 26.15], [-3.89, 7.43, 26.24], [-0.8, 2.0, 26.63], [0.28, 5.04, 7.57], [1.13, 6.39, 6.94], [-8.67, 3.54, 7.35], [-6.29, 2.55, 7.54], [1.88, 8.82, 7.49], [-0.4, 1.34, 8.18], [-1.39, 5.2, 8.01], [-0.74, 8.16, 8.46], [-7.32, 7.05, 8.41], [-7.4, 3.33, 8.99], [-8.85, 1.81, 9.28], [1.11, 5.21, 9.33], [-0.04, 8.76, 9.89], [-6.38, 1.28, 9.82], [1.35, 7.68, 10.14], [-1.36, 6.45, 10.42], [-0.85, 3.71, 10.47], [-0.08, 5.28, 10.67], [-6.13, 9.01, 11.15], [-8.13, 3.23, 11.28], [0.03, 1.81, 11.36], [-7.31, 7.29, 12.03], [0.84, 5.84, 12.07], [-6.01, 0.09, 12.27], [-7.3, 3.78, 12.75], [-6.46, 5.34, 12.81], [-6.01, 2.59, 12.96], [-8.6, 1.45, 13.25], [-0.84, 7.71, 13.41], [-7.3, 0.26, 13.46], [-8.6, 3.95, 13.95], [1.59, 7.18, 14.14], [0.0, 5.75, 14.18], [0.0, 2.23, 14.89], [-6.46, 0.8, 14.93], [-6.01, 4.03, 15.12], [-7.3, 7.73, 15.6], [-8.9, 0.28, 15.66], [-1.14, 6.54, 15.81], [1.14, 5.4, 16.1], [-8.14, 2.65, 16.26], [-7.3, 4.21, 16.32], [1.14, 7.9, 16.8], [-5.71, 2.12, 16.99], [-7.3, 0.69, 17.03], [0.0, 6.18, 17.74], [-6.46, 4.75, 17.78], [-1.14, 7.98, 17.97], [0.0, 2.66, 18.45], [0.84, 4.22, 18.51], [-8.44, 1.47, 18.67], [-6.17, 0.33, 18.96], [1.59, 6.59, 19.11], [-7.3, 8.15, 19.17], [-6.17, 2.83, 19.65], [-0.84, 6.07, 19.84], [-7.3, 4.64, 19.88], [-7.3, 1.12, 20.59], [-1.59, 8.7, 20.63], [-8.44, 2.92, 20.82], [0.01, 6.6, 21.3], [0.84, 8.17, 21.36], [1.31, 5.44, 21.54], [-6.15, 4.32, 21.8], [-5.7, 1.53, 21.95], [-0.03, 3.09, 21.96], [-1.28, 6.79, 22.51], [-8.14, 0.95, 22.68], [-7.32, 8.57, 22.73], [-7.36, 5.07, 23.54], [0.87, 3.54, 23.4], [1.29, 6.92, 23.72], [-7.3, 1.6, 24.08], [-6.37, 3.09, 24.08], [-6.04, 0.38, 24.37], [-1.32, 8.24, 24.73], [-0.81, 5.54, 24.9], [0.05, 7.1, 24.99], [-8.47, 1.77, 25.35], [-8.08, 4.73, 25.45], [0.11, 3.55, 25.45], [-0.12, 0.25, 26.23], [0.83, 7.8, 26.38], [-5.76, 2.03, 26.52], [0.9, 4.59, 57.16], [-4.48, 3.1, 56.26], [-1.19, 5.38, 55.7], [-3.89, 1.07, 54.27], [-1.93, 2.6, 53.18], [-5.91, 1.93, 52.46], [-3.94, 3.46, 51.37], [-1.79, 5.17, 49.91], [-3.38, 1.44, 49.41], [-1.45, 2.96, 48.4], [-5.79, 2.02, 47.08], [-3.86, 3.53, 46.08], [-0.59, 5.81, 45.57], [-3.29, 1.52, 44.11], [-1.28, 3.08, 43.08], [-5.27, 2.38, 42.31], [-3.27, 3.95, 41.27], [-1.12, 5.66, 39.82], [-2.7, 1.93, 39.31], [-0.78, 3.46, 38.3], [-5.12, 2.52, 36.98], [-3.18, 4.03, 35.98], [-4.78, 0.3, 35.47], [-2.62, 2.01, 34.01], [-0.73, 3.55, 32.79], [-4.63, 2.86, 32.24], [-2.63, 4.44, 31.12], [-0.44, 6.11, 29.98], [-2.23, 2.49, 29.24], [-0.24, 4.09, 28.41], [-6.4, 1.58, 57.16], [-2.05, 0.1, 56.26], [-8.49, 2.38, 55.7], [0.98, 7.07, 54.27], [-6.79, 8.61, 53.18], [-1.05, 7.93, 52.46], [-1.51, 0.45, 51.37], [-9.1, 2.16, 49.91], [1.49, 7.44, 49.41], [-6.32, 8.96, 48.4], [-0.92, 8.03, 47.08], [-1.42, 0.53, 46.08], [-7.89, 2.8, 45.57], [1.58, 7.52, 44.11], [-8.59, 0.08, 43.08], [-0.41, 8.38, 42.31], [-0.84, 0.95, 41.27], [-8.42, 2.66, 39.82], [-7.57, 7.94, 39.31], [-8.08, 0.45, 38.3], [-0.25, 8.53, 36.98], [-0.75, 1.03, 35.98], [0.09, 6.3, 35.47], [-7.49, 8.02, 34.01], [-7.98, 0.54, 32.89], [0.17, 8.84, 32.24], [-0.41, 1.31, 30.94], [-7.91, 2.93, 29.62], [-7.09, 8.19, 29.16], [-7.59, 0.69, 28.25], [-1.53, 7.59, 57.16], [-6.92, 6.11, 56.26], [-3.63, 8.39, 55.7], [-6.32, 4.07, 54.27], [-4.36, 5.61, 53.18], [-8.35, 4.93, 52.46], [-6.38, 6.46, 51.37], [-4.23, 8.17, 49.91], [-5.81, 4.44, 49.41], [-3.88, 5.96, 48.4], [-8.23, 5.02, 47.08], [-6.29, 6.54, 46.08], [-3.02, 8.81, 45.57], [-5.73, 4.52, 44.11], [-3.72, 6.08, 43.08], [-7.71, 5.38, 42.31], [-5.71, 6.96, 41.27], [-3.55, 8.67, 39.82], [-5.14, 4.94, 39.31], [-3.21, 6.46, 38.3], [-7.55, 5.52, 36.98], [-5.62, 7.03, 35.98], [-7.22, 3.3, 35.47], [-5.05, 5.02, 34.01], [-3.07, 6.59, 33.09], [-6.97, 5.88, 32.2], [-4.99, 7.43, 31.35], [-2.85, 8.75, 29.12], [-5.0, 4.9, 28.3], [-3.01, 5.94, 27.04]], "largest_force_eV_per_A": 0.06}, "notes_on_the_results": {"warnings": ["The joined cell has rearranged, moving an atom of As in As₂Te₃ by 1.6 Å, and another search could end elsewhere.", "The crystals have begun to react or mix, and the values include that. These atoms have lost at least half of their shortest bonds to their own crystal, and are bonded to the other: 1 Te of As₂Te₃ (from As to Zr) and 1 As of As₂Te₃ (from Te to O)."]}, "run_times": ["structure search with the learned potential PET-MAD and D3 (258 atoms): 1,138 s on 16 vCPUs (AMD EPYC).", "r²SCAN+rVV10 potentials and edges of a bulk crystal in our DFT code, 2 runs (10 to 12 atoms): 6 s each on 16 vCPUs (AMD EPYC).", "HSE06 band edges of a bulk crystal in our DFT code, 2 runs (10 to 12 atoms): 14 to 19 s each on 16 vCPUs (AMD EPYC).", "r²SCAN+rVV10 relaxation of a slab in our DFT code, 7 runs (90 to 258 atoms): 128 to 3,151 s each on 16 vCPUs (Intel Xeon).", "r²SCAN+rVV10 single point of a slab in our DFT code, 7 runs (90 to 258 atoms): 127 to 1,276 s each on 16 vCPUs (Intel Xeon)."]}